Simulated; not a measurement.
{"formula": "CdMoPoO6", "space_group": "P-42_1m", "property": "band gap", "method": {"name": "HSE06, without phonons or spin–orbit coupling, but for the values that name the coupling", "program": "dft"}, "notes": ["HSE06's band edges were sought on its k-mesh, at points where the ground state's bands lie at or near their edges, and where its own levels pointed to a narrower gap. So a place that symmetry doesn't fix is usually taken from those bands, and is only rough.", "The change that spin–orbit coupling makes to the gap is from HSE06 made self-consistent with it.", "Coordinates of k are in the reciprocal axes of the conventional cell.", "The remaining notes are on the crystal's structure and ground state.", "Nearly all the compounds of Po from which the hull is built are copies of like elements' compounds, so a missing competing phase is likelier than usual."], "values": {"band_gap_eV": 4.09, "gap_type": "indirect", "valence_top_at": "Z", "conduction_bottom_at": "near k = (0.45, 0, 0.48)", "least_direct_gap_eV": 4.32, "least_direct_gap_at": "near k = (0.37, 0, 0.5)", "band_gap_with_spin_orbit_eV": 3.97, "least_direct_gap_with_spin_orbit_eV": 4.16}, "structure": {"cell": {"a": 5.325, "c": 8.84}, "sites": [["Cd", "2a", 0, 0, 0], ["Mo", "2c", 0, 0.5, 0.3145], ["Po", "2c", 0, 0.5, 0.7234], ["O", "4e", 0.1794, 0.6794, 0.4374], ["O", "4e", 0.2871, 0.7871, 0.7861], ["O", "4e", 0.2968, 0.7968, 0.129]], "relaxed_in": "r²SCAN+rVV10", "starting_structure": "a guess, made by putting other elements into another crystal's structure, with its cell estimated from like compounds, by learned potentials and a fit to DFT's volumes"}, "ground_state": {"method": "r²SCAN+rVV10", "program": "dft", "energy_above_hull_meV_per_atom": 18, "band_gap_eV": 3.16, "band_gap_with_spin_orbit_eV": 3.04, "magnetic_order": "none"}, "notes_on_the_results": {"on_the_method": {"known_error": "In our tests on 35 oxides of early transition metals to which it gave over 4 eV, HSE06's gap was always wider than the measured one, mostly an edge of absorption, by 1.0 eV on average."}}, "run_times": {"this_property": ["HSE06 single point with band energies, 2 runs (18 atoms): 41 s (18 k-points, bands at 4 k-points) and 62 s (32 k-points, bands at 3 k-points) on 16 vCPUs (Intel Xeon).", "HSE06+SOC single point with band energies (18 atoms, 18 k-points, bands at 4 k-points): 5.4 min on 32 vCPUs (Intel Xeon).", "Together these used 3.3 vCPU-hours."]}}